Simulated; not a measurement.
{"material": "P4/nmm LaSF(001) on I-42m Cu₂ZnSiTe₄(001)", "family": "junctions of semiconductors and insulators", "design": {"substrate": "Cu2ZnSiTe4", "film": "LaSF", "fit": 1}, "method": "One abrupt interface between two stoichiometric slabs in vacuum, at 0 K, with the film strained to the substrate. Indices are on the axes of each space group's standard setting. Each crystal was relaxed beforehand in r²SCAN+rVV10 in VASP. The learned potential PET-MAD ranked its faces and endings, and with D3 chose the arrangement, and but for magnetic metals and some other magnets set the film's thinning and inner displacements and each slab's far face, which DFT holds as they are. r²SCAN+rVV10 in our DFT code (PAW, 480 eV, dipole correction) relaxed up to 6 Å on each side of the interface, and the same atoms of each slab alone, for up to three pairs of endings. The values are those of the pair with the highest work of separation less the cost of its two cuts, which is the potential's less what the bare slabs gain in DFT. Band edges are those of the unstrained bulk crystals in HSE06, plus any spin–orbit shift from r²SCAN in VASP, lined up by the atoms' potentials in each slab's middle, and followed to the interface along any field there.", "check_against_measurements": {"summary": "The valence offsets were compared with published measurements on 103 pairs, whatever face was measured, and the conduction offsets on 40, many of them derived from measured gaps. They were 0.91 and 0.93 eV off (root mean square). Half of the valence offsets were within 0.38 eV, but 19 missed by over 1 eV, and the worst by 3.9 eV. Sorted afterwards, those with a face that is said to be made neutral by a partly filled plane, or with a warning of a field, did no better than predicting no change, and those with a gap of over 6 eV were about 1.2 eV off. The work and the dipole are unchecked. About a fifth of the library was added after this comparison: most of its magnets, ordered alloys and semimetals, every crystal of over 24 atoms, and those with Pr, Nd or a noble gas.", "properties": {"valence offset": {"bar": "missed, with a mean error in a change of 0.92 eV, against a bar of 0.35 and 1.76 for predicting no change", "least_change_taken_as_resolved": "0.95 eV"}, "conduction offset": {"bar": "missed, with a mean error in a change of 0.70 eV, against a bar of 0.35 and 1.42 for predicting no change", "least_change_taken_as_resolved": "0.95 eV"}}}, "warnings": ["Nothing tests how far the two crystals would react in time, or whether this interface could be grown. Other faces, endings or oxygen contents can give very different values."], "caution": "Some of these results are doubtful; see the notes after them.", "substrate": {"formula": "Cu2ZnSiTe4", "space_group": "I-42m", "lattice_lengths_A": [5.952, 5.952, 11.845], "face": "(001)", "cells_in_the_ending": 1, "outer_planes_before_relaxing": "Cu, Te₂ at 1.4 Å, ZnSi at 3.0 Å (the cut goes through a plane of Cu₂, and leaves it partly filled, with Cu)", "on_the_relaxed_bare_face": "each element's outermost atom lies at a depth of 0.0 Å for Cu, 0.2 Å for Te, 1.7 Å for Zn and 1.8 Å for Si", "hse06_gap_eV": 0.88, "r2scan_rvv10_gap_without_spin_orbit_coupling_eV": 0.5, "spin_orbit_coupling_included": true, "bare_ionisation_energy_eV": 4.71, "bare_electron_affinity_eV": 3.83}, "film": {"formula": "LaSF", "space_group": "P4/nmm", "lattice_lengths_A": [4.039, 4.039, 6.932], "face": "(001)", "cells_in_the_ending": 1, "outer_planes_before_relaxing": "S, La at 0.8 Å, F₂ at 2.4 Å", "on_the_relaxed_bare_face": "each element's outermost atom lies at a depth of 0.0 Å for S, 0.8 Å for La and 2.3 Å for F", "note": "The lattice lengths are the unstrained crystal's, and the bare levels the strained film's.", "hse06_gap_eV": 2.35, "r2scan_rvv10_gap_without_spin_orbit_coupling_eV": 1.82, "spin_orbit_coupling_included": true, "bare_ionisation_energy_eV": 6.86, "bare_electron_affinity_eV": 4.51}, "fit": "2 cells of LaSF(001) on 1 of Cu₂ZnSiTe₄(001), with [1-10] along [100], in 35.4 Å² and 68 atoms; the film is strained by +4.2% and +4.2% in the plane and −4.8% along its normal", "values": {"valence_offset_eV": -2.21, "conduction_offset_eV": -0.73, "work_of_separation_J_per_m2": 0.92, "shortest_distance_across_A": 2.42, "interface_dipole_eV": -0.05, "alignment": "staggered (type II), with the lower conduction edge in LaSF and the higher valence edge in Cu₂ZnSiTe₄"}, "standard_errors": {"valence_offset_eV": 0.2, "conduction_offset_eV": 0.2, "interface_dipole_eV": 0.2}, "definitions": {"valence_offset_eV": "The film's valence edge less the substrate's.", "conduction_offset_eV": "The film's conduction edge less the substrate's.", "work_of_separation_J_per_m2": "The energy to part the interface into two relaxed slabs, with the film still strained.", "shortest_distance_across_A": "The shortest distance between an atom of the substrate and one of the film.", "interface_dipole_eV": "How far joining raises the film's levels against the substrate's, from where a common vacuum level puts them.", "standard_errors": "Rough allowances for tied endings, a field in a slab, charge in r²SCAN's bands or a semimetal's gap on the k-mesh. They aren't statistical, and leave out the method's own error."}, "search": ["the learned potential PET-MAD, with D3's dispersion, relaxed 32 placings, and has a work of separation of 0.94 J/m² for this one", "Cu₂ZnSiTe₄ ends, before relaxing and in one cell of its face, in Cu, Te₂ at 1.4 Å, ZnSi at 3.0 Å (the cut goes through a plane of Cu₂, and leaves it partly filled, with Cu)", "LaSF ends, before relaxing and in one cell of its face, in S, La at 0.8 Å, F₂ at 2.4 Å"], "other_endings": [], "bonding": "shortest distance across 2.42 Å (S–Cu, the film's atom first); contacts within 1.17 times their covalent radii and 0.7 Å of both atoms' shortest: S–Cu 5.6 per nm² at 2.42 Å, La–Cu 5.6 per nm² at 3.09 Å, La–Te 5.6 per nm² at 3.44 Å", "structure": {"cell_A": [[5.952, 0.0, 0.0], [0.0, 5.952, 0.0], [0.0, 0.0, 56.0]], "symbols": "Cu Te Te Zn Si Te Te Cu Cu Te Te Zn Si Te Te Cu Cu Te Te Zn Si Te Te Cu Cu Te Te Zn Si Te Te Cu S La F F La S S La F F La S S La F F La S S La F F La S S La F F La S S La F F La S", "substrate_atoms": 32, "positions_from_the_learned_potential_A": [[2.96, 0.04, 7.26], [1.22, 4.36, 7.4], [4.75, 1.61, 7.4], [2.97, 2.97, 8.9], [5.95, 5.95, 8.97], [4.49, 4.51, 10.5], [1.46, 1.44, 10.5], [5.95, 2.98, 11.93], [2.98, 5.95, 11.93], [4.42, 1.54, 13.35], [1.54, 4.42, 13.35], [5.95, 5.95, 14.89], [2.98, 2.98, 14.89], [1.54, 1.54, 16.43], [4.42, 4.42, 16.43], [2.98, 5.95, 17.85], [5.95, 2.98, 17.85], [1.44, 4.51, 19.28], [4.51, 1.44, 19.28], [2.98, 2.98, 20.81], [5.95, 5.95, 20.81], [4.51, 4.51, 22.35], [1.44, 1.44, 22.35], [5.95, 2.98, 23.78], [2.98, 5.95, 23.78], [4.42, 1.55, 25.2], [1.54, 4.39, 25.2], [0.0, 5.95, 26.71], [2.98, 2.97, 26.77], [1.64, 1.4, 28.23], [4.31, 4.55, 28.23], [5.95, 2.97, 29.35], [1.5, 1.5, 48.74], [4.48, 1.49, 47.91], [2.99, 2.98, 46.39], [2.99, 0.0, 46.39], [1.5, 1.49, 44.88], [4.47, 1.49, 44.12], [1.5, 1.49, 42.03], [4.47, 1.49, 41.28], [2.98, 2.98, 39.78], [2.98, 0.0, 39.78], [1.5, 1.49, 38.27], [4.47, 1.49, 37.52], [1.5, 1.49, 35.43], [4.47, 1.49, 34.7], [2.98, 2.98, 33.14], [2.98, 5.95, 33.08], [1.47, 1.52, 31.67], [4.63, 1.59, 30.79], [4.47, 4.48, 48.74], [1.5, 4.47, 47.91], [0.01, 0.0, 46.39], [0.01, 2.98, 46.39], [4.47, 4.47, 44.88], [1.5, 4.47, 44.12], [4.47, 4.47, 42.03], [1.5, 4.47, 41.28], [0.01, 0.0, 39.78], [0.01, 2.98, 39.78], [4.47, 4.47, 38.27], [1.5, 4.47, 37.52], [4.47, 4.47, 35.43], [1.5, 4.47, 34.7], [0.0, 5.95, 33.16], [0.01, 2.98, 33.22], [4.49, 4.45, 31.67], [1.32, 4.36, 30.78]], "relaxed_positions_A": [[2.96, 0.04, 7.26], [1.22, 4.36, 7.4], [4.75, 1.61, 7.4], [2.97, 2.97, 8.9], [5.95, 5.95, 8.97], [4.49, 4.51, 10.5], [1.46, 1.44, 10.5], [5.95, 2.98, 11.93], [2.98, 5.95, 11.93], [4.42, 1.54, 13.35], [1.54, 4.42, 13.35], [5.95, 5.95, 14.89], [2.98, 2.98, 14.89], [1.54, 1.54, 16.43], [4.42, 4.42, 16.43], [2.98, 5.95, 17.85], [5.95, 2.98, 17.85], [1.44, 4.51, 19.28], [4.51, 1.44, 19.28], [2.98, 2.98, 20.81], [5.95, 5.95, 20.81], [4.51, 4.51, 22.35], [1.44, 1.44, 22.35], [5.95, 2.98, 23.78], [2.98, 5.95, 23.78], [4.41, 1.55, 25.19], [1.54, 4.4, 25.19], [0.0, 5.95, 26.69], [2.98, 2.98, 26.76], [1.63, 1.41, 28.23], [4.33, 4.54, 28.23], [5.95, 2.98, 29.39], [1.49, 1.5, 48.73], [4.47, 1.49, 47.91], [2.99, 2.98, 46.39], [2.98, 0.0, 46.39], [1.49, 1.49, 44.87], [4.47, 1.49, 44.12], [1.49, 1.49, 42.03], [4.47, 1.49, 41.28], [2.98, 2.98, 39.77], [2.98, 0.0, 39.77], [1.49, 1.49, 38.27], [4.47, 1.49, 37.52], [1.49, 1.49, 35.43], [4.47, 1.49, 34.67], [2.98, 2.98, 33.16], [2.98, 5.95, 33.09], [1.48, 1.5, 31.67], [4.61, 1.58, 30.83], [4.47, 4.48, 48.73], [1.5, 4.47, 47.91], [0.01, 0.0, 46.39], [0.01, 2.98, 46.39], [4.47, 4.46, 44.87], [1.49, 4.46, 44.12], [4.47, 4.47, 42.03], [1.49, 4.47, 41.28], [0.0, 0.0, 39.77], [0.0, 2.98, 39.77], [4.47, 4.47, 38.27], [1.49, 4.46, 37.52], [4.47, 4.47, 35.43], [1.49, 4.46, 34.67], [0.0, 5.95, 33.18], [0.0, 2.98, 33.22], [4.48, 4.45, 31.67], [1.35, 4.37, 30.83]], "largest_force_eV_per_A": 0.012}, "notes_on_the_results": {"known_limit": "Our DFT code often warns that a k-mesh, which is shifted off Γ, lacks the crystal's symmetry. For 107 bulk crystals with that warning, the HSE06 gaps were within 0.1 eV of VASP's. Its effect on the slabs is untested. ", "warnings": ["Cu₂ZnSiTe₄'s bare levels, and so the dipole, are those of its partly filled plane, and may be far from a real surface's. So may the line-up, where the crystals hardly bond.", "In the slab of LaSF, the elements' potentials have shifted from the bulk's by amounts that differ by 0.27 eV, and their mean places its edges.", "In r²SCAN's narrower gaps the two crystals' bands overlap, so charge that passes between them may make the offsets too small.", "Alone, the slab of Cu₂ZnSiTe₄ has rearranged, moving an atom of Cu by 1.2 Å. Its bare levels are that slab's, and the work is measured against it."]}, "run_times": ["structure search with the learned potential PET-MAD and D3 (68 atoms): 153 s on 16 vCPUs (Intel Xeon).", "r²SCAN+rVV10 potentials and edges of a bulk crystal in our DFT code, 2 runs (6 to 8 atoms): 8 to 9 s each on 16 vCPUs (AMD EPYC, Intel Xeon).", "HSE06 band edges of a bulk crystal in our DFT code, 2 runs (6 to 8 atoms): 17 to 19 s each on 16 vCPUs (AMD EPYC, Intel Xeon).", "r²SCAN+rVV10 relaxation of a slab in our DFT code, 3 runs (32 to 68 atoms): 59 to 365 s each on 16 vCPUs (AMD EPYC, Intel Xeon).", "r²SCAN+rVV10 single point of a slab in our DFT code, 3 runs (32 to 68 atoms): 19 to 111 s each on 16 vCPUs (AMD EPYC, Intel Xeon)."]}